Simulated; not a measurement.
{"material": "amorphous Ge₂₂Ga₁₃Si₉Se₅₆", "family": "chalcogenide glasses", "design": {"Ge": 22, "As": 0, "Sb": 0, "Si": 9, "Ga": 13, "chalcogens": {"Se": 100}}, "nominal_atomic_percent": {"Ge": 22, "Ga": 13, "Si": 9, "Se": 56.0}, "method": "One small cell of this glass, which a learned potential quenched from the melt. r²SCAN-D3 in the DFT code relaxed the atoms without spin, in a cell whose volume the potential had set, and HSE06 was run on the result. A gap lies between a cell's highest filled and lowest empty levels at Γ. The gap without tail states leaves about four orbitals per hundred atoms out of each band. The formation energy is from the elements' crystals, with no correction. The quench is many orders of magnitude faster than any real melt's, and the glass has no hydrogen or pores, so a deposited film may be denser or lighter. This composition may crystallise or unmix when it is really melted. In tests r²SCAN-D3 lowered the potential's resting cells by 20 to 75 meV/atom, so the potential's structures are approximate.", "check_against_measurements": "None of these values has been checked against measurements.", "atoms_in_the_cell": {"Ga": 10, "Ge": 17, "Se": 43, "Si": 7}, "shows_crystalline_order": false, "formation_energy_ev_per_atom": -0.332, "r2scan_gap_ev": 1.164, "r2scan_gap_without_tail_states_ev": 1.932, "hse06_gap_ev": 1.66, "hse06_gap_without_tail_states_ev": 2.411, "relaxation": {"converged": true, "steps": 13, "energy_change_ev": -1.513, "largest_force_left_ev_per_angstrom": 0.031}, "structure_from_the_learned_potential": {"cubic_cell_side_angstrom": 12.858, "positions_angstrom": {"Ga": [[12.651, 5.459, 9.489], [0.738, 7.794, 0.299], [6.392, 0.464, 3.252], [10.003, 2.732, 10.092], [3.447, 4.713, 8.461], [0.739, 2.03, 8.158], [3.615, 6.509, 11.696], [1.231, 11.293, 9.278], [11.047, 2.3, 6.235], [7.606, 6.602, 4.249]], "Ge": [[2.386, 1.961, 4.965], [9.774, 0.433, 2.772], [0.571, 2.319, 2.311], [6.118, 3.196, 11.327], [6.151, 3.641, 5.759], [0.626, 6.257, 4.043], [1.437, 12.445, 0.061], [0.094, 12.788, 3.38], [9.693, 4.361, 6.391], [11.281, 5.892, 7.494], [3.494, 10.352, 7.126], [7.522, 4.843, 7.561], [12.456, 7.616, 6.124], [5.28, 4.378, 1.496], [2.683, 7.896, 9.888], [7.269, 6.926, 12.717], [7.763, 10.051, 1.592]], "Se": [[7.047, 7.972, 6.158], [5.553, 10.294, 0.309], [1.233, 10.835, 4.462], [10.575, 8.809, 5.187], [7.756, 2.996, 9.248], [5.585, 5.238, 3.964], [2.292, 9.558, 0.928], [5.163, 5.243, 10.199], [11.01, 4.671, 11.256], [11.383, 3.591, 2.088], [1.625, 5.665, 12.705], [9.086, 10.882, 7.553], [5.587, 11.586, 6.928], [9.12, 10.547, 12.555], [11.935, 8.533, 11.637], [4.922, 6.837, 0.887], [6.821, 0.987, 0.91], [6.826, 9.008, 9.813], [7.583, 4.469, 0.3], [4.137, 12.578, 2.852], [0.883, 2.249, 12.744], [2.66, 7.587, 4.062], [3.64, 0.391, 11.904], [12.328, 7.946, 2.437], [1.582, 3.707, 9.736], [11.05, 0.215, 4.997], [8.025, 11.385, 3.554], [3.393, 10.2, 9.769], [4.084, 2.982, 6.825], [12.742, 9.437, 8.181], [2.442, 3.596, 3.09], [2.923, 6.908, 7.705], [6.961, 12.497, 10.216], [12.78, 12.067, 11.039], [11.25, 1.326, 8.517], [2.042, 0.059, 7.727], [0.473, 3.318, 6.074], [9.656, 7.288, 8.655], [8.309, 7.752, 2.09], [9.55, 5.221, 4.204], [7.354, 1.743, 5.007], [11.516, 11.854, 1.719], [10.009, 1.42, 12.11]], "Si": [[7.045, 10.919, 8.553], [9.09, 8.668, 6.906], [4.955, 12.577, 0.733], [1.41, 9.127, 2.981], [0.296, 7.891, 9.858], [7.144, 10.589, 11.439], [11.532, 2.924, 12.761]]}}, "structure_relaxed_by_dft": {"cubic_cell_side_angstrom": 12.858, "positions_angstrom": {"Ga": [[12.668, 5.413, 9.502], [0.843, 7.556, 0.562], [6.325, 0.361, 3.259], [9.954, 2.677, 10.079], [3.423, 4.767, 8.411], [0.64, 1.994, 8.167], [3.725, 6.462, 11.722], [1.081, 11.193, 9.402], [10.981, 2.439, 6.168], [7.735, 6.606, 3.997]], "Ge": [[2.414, 2.022, 5.104], [9.653, 0.712, 2.634], [0.693, 2.232, 2.256], [6.326, 3.211, 11.171], [6.335, 3.772, 5.649], [1.432, 6.707, 4.771], [1.385, 12.252, 0.235], [12.794, 12.836, 3.26], [9.677, 4.506, 6.227], [11.297, 5.883, 7.507], [3.183, 10.222, 7.21], [7.578, 5.217, 7.564], [12.534, 7.78, 6.429], [5.359, 4.463, 1.243], [2.622, 7.917, 10.094], [7.458, 6.953, 12.518], [7.782, 10.11, 1.496]], "Se": [[7.08, 7.883, 5.905], [5.634, 10.396, 0.314], [1.206, 11.143, 4.355], [10.69, 8.874, 5.311], [7.82, 3.056, 9.107], [5.702, 5.219, 3.708], [2.246, 9.591, 0.81], [5.151, 5.222, 10.129], [11.04, 4.541, 11.244], [11.348, 3.237, 2.104], [1.876, 5.505, 0.047], [8.88, 10.798, 7.542], [5.384, 11.082, 6.695], [9.07, 10.592, 12.414], [11.859, 8.15, 12.042], [5.166, 7.009, 0.71], [6.629, 1.219, 0.985], [6.616, 8.967, 9.825], [7.698, 4.504, 0.163], [4.086, 12.389, 2.883], [0.925, 2.202, 12.726], [3.215, 8.382, 4.282], [3.526, 0.177, 11.918], [12.802, 7.773, 2.875], [1.583, 3.668, 9.669], [10.934, 0.394, 4.836], [7.988, 11.36, 3.467], [3.3, 10.202, 9.787], [4.116, 3.162, 6.722], [12.486, 9.254, 8.557], [2.427, 3.529, 3.122], [2.854, 7.023, 7.824], [6.767, 12.471, 10.04], [12.724, 11.838, 11.248], [11.154, 1.363, 8.433], [1.622, 12.713, 7.646], [0.478, 3.311, 6.124], [9.555, 7.219, 8.641], [8.463, 7.844, 1.919], [9.663, 5.279, 3.978], [7.129, 1.555, 5.139], [11.337, 11.991, 1.655], [9.958, 1.315, 12.053]], "Si": [[6.794, 10.807, 8.431], [9.062, 8.611, 6.841], [4.856, 12.724, 0.795], [1.64, 9.351, 2.994], [0.242, 7.698, 10.2], [7.073, 10.635, 11.317], [11.538, 2.762, 12.718]]}}, "run_times": ["a learned potential's quench at 0.5 K/ps in LAMMPS, 4 melts to a run, 4 runs (400 atoms): 4,765 to 6,520 s each on 4 vCPUs (AMD EPYC, Intel Xeon).", "a learned potential's quench of 6 small cells in LAMMPS (78 atoms): 257 s on 4 vCPUs (AMD EPYC).", "r²SCAN-D3 relaxation, 6 runs (77 to 78 atoms): 80 to 381 s each on 16 vCPUs (AMD EPYC, Intel Xeon).", "r²SCAN-D3 single point, 6 runs (77 to 78 atoms): 9 to 17 s each on 16 vCPUs (AMD EPYC, Intel Xeon).", "HSE06 single point, 6 runs (77 to 78 atoms): 25 to 30 s each on 16 vCPUs (AMD EPYC)."]}